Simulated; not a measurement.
{"title": "Ordered monolayers of R–PO(OH)₂ (R = octadecyl) on bare NiAl(110)", "method": "Plane-wave PAW DFT in VASP 6.6.1, at 0 K with no vibrations. rev-vdW-DF2 relaxed the structures, and r²SCAN+rVV10, optB88-vdW and BEEF-vdW are single points on those. The three vdW-DFs use VASP's recommended PAW datasets at 500 eV, and r²SCAN+rVV10 harder ones at 600 eV. The single points have real-space projectors, a dipole correction and on a metal a finer mesh of k-points than the relaxations. Smearing is Gaussian, of 0.15 eV on a metal and otherwise 0.03, and energies are extrapolated to none. At each density, rigid molecules with extended chains were packed from random starts, the learned potential PET-MAD-S with D3 relaxed and varied the best of those, and DFT relaxed the lowest few. The free molecule is the lowest of up to four conformers, with its chain extended. Where a layer seemed to lie too high it had a further start, which was built from a like layer with another tail or on a like face, or came from a longer search on the potential.", "known_errors": "This kind of calculation missed our marks against measured monolayers, each of which was compared at its measured density, or else at the one with the lowest energy per molecule. For 33 layers the change of work function was off by 0.5 to 0.6 eV (69 to 87%, by the functional), mostly too negative, which is about as poor as guessing one value. Only 8 of those were measured from a clean face, and there rev-vdW-DF2 was off by 0.4 eV (56%). The tilts of 22 were off by 23° (109%), mostly too large. The thicknesses of 13 were off by 18%, and the densities of 18 by 19%, both mostly too small. The energies are unchecked. A second, harder search of 55 random layers found a packing over 0.1 eV lower for 3 of them, by up to 0.3 eV (16%). It moved their changes of work function, which depend strongly on the packing, by about 0.14 eV (12%) on average, and by up to 1.6 eV. Finer k-points moved 16 layers' energies by at most 0.02 eV (0.3% on average). The layer is a perfect crystal with at most three molecules in its cell, on a flat face. So small a cell can space the heads unevenly, which overstates a layer's crowding. A real layer has disordered chains, domains and pinholes, and may rebuild the face, as thiolates do on Cu, Ag and Au by binding adatoms. The search started from the stated form of the head, with acidic protons free to move, so another form may be lower. No barrier to forming the layer, or to its falling apart, was calculated. The energies leave out the entropy that a gas loses on binding, and any solvent, so they don't by themselves say which density forms. ", "face": {"name": "bare NiAl(110)", "made": "The slab was cut from the bulk crystal, with 4 atomic layers. The lowest 2 are held at the bulk's places. It keeps the lattice constants of r²SCAN+rVV10, and was relaxed again in each layer's own cell."}, "molecule": {"formula": "C₁₈H₃₉O₃P", "smiles": "OP(=O)(O)CCCCCCCCCCCCCCCCCC", "R": "octadecyl"}, "equation": "R–PO(OH)₂ → RPO₃* + H₂", "notation": "* marks what is on the face, and a negative energy is downhill from the clean face and the gas. A tilt is from the face's normal, and the thickness runs from the clean face's highest atom to each molecule's highest, both other than H, and is averaged over the cell's molecules. The change of work function is that of the vacuum level over the face, against that under the slab.", "layers": [{"molecules_per_nm²": 4.33, "area_per_molecule_Å²": 23.1, "molecules_in_the_cell": 1, "k_points": "9×9", "energy_of_the_equation_per_molecule_eV": {"rev-vdW-DF2": -3.62, "r²SCAN+rVV10": -3.66, "optB88-vdW": -4.46, "BEEF-vdW": -2.97}, "energy_per_area_in_rev-vdW-DF2_eV_per_nm²": -15.7, "change_of_work_function_eV": {"rev-vdW-DF2": -2.02, "r²SCAN+rVV10": -2.17, "optB88-vdW": -1.98, "BEEF-vdW": -1.92}, "work_function_of_the_clean_slab_eV": {"rev-vdW-DF2": 4.96, "r²SCAN+rVV10": 4.9, "optB88-vdW": 4.91, "BEEF-vdW": 4.93}, "tilt_of_each_tail_degrees": [41], "thickness_Å": 20.1, "gauche_bonds_within_the_cell's_tails": 0, "each_molecule's_bonds_to_the_face_Å": ["O–Al 1.89, O–Al 1.90, O–Al 1.91, O–Ni 2.09"], "packings_relaxed_with_the_potential": 79, "DFT's_other_packings_above_it_eV_per_molecule": [0.0, 0.02]}, {"molecules_per_nm²": 3.46, "area_per_molecule_Å²": 28.9, "molecules_in_the_cell": 2, "k_points": "4×8", "energy_of_the_equation_per_molecule_eV": {"rev-vdW-DF2": -4.25, "r²SCAN+rVV10": -4.33, "optB88-vdW": -5.14, "BEEF-vdW": -3.6}, "energy_per_area_in_rev-vdW-DF2_eV_per_nm²": -14.7, "change_of_work_function_eV": {"rev-vdW-DF2": -1.7, "r²SCAN+rVV10": -1.81, "optB88-vdW": -1.69, "BEEF-vdW": -1.6}, "work_function_of_the_clean_slab_eV": {"rev-vdW-DF2": 4.93, "r²SCAN+rVV10": 4.88, "optB88-vdW": 4.89, "BEEF-vdW": 4.9}, "tilt_of_each_tail_degrees": [54, 53], "thickness_Å": 17.0, "gauche_bonds_within_the_cell's_tails": 0, "each_molecule's_bonds_to_the_face_Å": ["O–Al 1.81, O–Al 1.86, O–Al 1.90, O–Al 2.19", "O–Al 1.82, O–Al 1.83, O–Al 1.88, O–Ni 2.30"], "packings_relaxed_with_the_potential": 80, "DFT's_other_packings_above_it_eV_per_molecule": [0.77], "doubts": ["Some of these results are doubtful; see the notes after them."], "notes_on_the_results": {"doubts": ["The molecules have pulled 1 Al a cell out of the face, so they may go on to etch it."]}}], "between_the_densities": {"molecules_per_nm²_with_the_lowest_energy_per_molecule": {"rev-vdW-DF2": 3.46, "r²SCAN+rVV10": 3.46, "optB88-vdW": 3.46, "BEEF-vdW": 3.46}, "one_density_is_within_0.05_eV_of_the_lowest_in_every_method": true, "energy_of_each_added_molecule_eV": {"from 3.46 to 4.33 per nm²": {"rev-vdW-DF2": -1.1, "r²SCAN+rVV10": -1.0, "optB88-vdW": -1.7, "BEEF-vdW": -0.4}}, "note": "An added molecule's energy is a small difference between two layers, which magnifies their errors several times."}, "structure_of_one_layer": {"molecules_per_nm²": 4.33, "cell_Å": [[-2.857, 4.041, 0.0], [-2.857, -4.041, 0.0], [0.0, 0.0, 54.0]], "atoms_Å": ["Ni -2.86 2.02 1.00 held", "Al -4.29 0.00 1.00 held", "Ni 0.00 0.00 3.02 held", "Al -1.43 -2.02 3.02 held", "Ni -2.82 -2.01 5.16", "Al -1.43 0.03 4.98", "Ni -2.85 0.02 6.84", "Al -1.43 2.10 7.23", "Ni -2.86 -2.02 1.00 held", "Al -1.43 0.00 1.00 held", "Ni -2.86 0.00 3.02 held", "Al -1.43 2.02 3.02 held", "Ni -2.92 2.03 5.19", "Al -4.28 -0.01 4.99", "Ni 0.03 0.04 6.86", "Al -1.43 -2.08 7.67", "O -1.37 1.74 9.09", "P -2.38 0.65 9.53", "O -2.14 -0.64 8.69", "O -3.83 1.17 9.34", "C -2.13 0.21 11.25", "C -0.67 -0.02 11.65", "C -0.59 -0.58 13.07", "C 0.83 -0.76 13.60", "C 0.87 -1.38 14.99", "C 2.28 -1.56 15.55", "C 2.31 -2.22 16.93", "C 3.72 -2.40 17.49", "C 3.74 -3.08 18.86", "C 5.14 -3.26 19.43", "C 5.15 -3.94 20.80", "C 6.56 -4.12 21.38", "C 6.56 -4.81 22.74", "C 7.95 -4.99 23.34", "C 7.94 -5.66 24.71", "C 9.33 -5.84 25.32", "C 9.30 -6.50 26.70", "C 10.69 -6.67 27.31", "H -2.72 -0.71 11.39", "H -2.60 0.99 11.87", "H -0.18 -0.70 10.93", "H -0.11 0.93 11.57", "H -1.15 0.08 13.76", "H -1.11 -1.55 13.10", "H 1.35 0.22 13.62", "H 1.42 -1.39 12.90", "H 0.27 -0.76 15.69", "H 0.36 -2.37 14.96", "H 2.79 -0.58 15.60", "H 2.88 -2.17 14.84", "H 1.81 -3.21 16.87", "H 1.70 -1.62 17.63", "H 4.33 -2.99 16.78", "H 4.21 -1.41 17.57", "H 3.24 -4.07 18.78", "H 3.12 -2.50 19.57", "H 5.63 -2.27 19.52", "H 5.76 -3.84 18.72", "H 4.66 -4.93 20.71", "H 4.53 -3.36 21.51", "H 7.05 -3.13 21.47", "H 7.18 -4.70 20.67", "H 6.07 -5.80 22.65", "H 5.93 -4.23 23.45", "H 8.45 -4.00 23.42", "H 8.58 -5.58 22.64", "H 7.30 -5.08 25.40", "H 7.45 -6.65 24.62", "H 9.82 -4.85 25.40", "H 9.96 -6.44 24.64", "H 8.66 -5.91 27.38", "H 8.81 -7.49 26.61", "H 10.65 -7.18 28.29", "H 11.34 -7.26 26.65", "H 11.17 -5.69 27.46"]}, "run_times": ["rev-vdW-DF2 relaxation of a molecule in VASP, with the learned potential PET-MAD-S choosing the steps, 3 runs (61 atoms): 573 to 789 s each on 32 vCPUs (AMD EPYC).", "single points of a molecule in VASP, in rev-vdW-DF2, optB88-vdW, BEEF-vdW (61 atoms): 480 s on 32 vCPUs (AMD EPYC).", "single points of a molecule in VASP, in r²SCAN+rVV10 (61 atoms): 666 s on 32 vCPUs (Intel Xeon).", "rev-vdW-DF2 relaxation of a molecule in VASP, with the learned potential PET-MAD-S choosing the steps (2 atoms): 160 s on 8 vCPUs (AMD EPYC).", "single points of a molecule in VASP, in rev-vdW-DF2, optB88-vdW, BEEF-vdW (2 atoms): 206 s on 8 vCPUs (AMD EPYC).", "single points of a molecule in VASP, in r²SCAN+rVV10 (2 atoms): 183 s on 8 vCPUs (AMD EPYC).", "search over packings with the learned potential PET-MAD-S and D3 (75 atoms): 304 s on 16 vCPUs (AMD EPYC).", "rev-vdW-DF2 relaxation in VASP, with the learned potential PET-MAD-S choosing the steps, 7 runs (75 to 158 atoms): 1,708 to 6,995 s each on 32 vCPUs (AMD EPYC, Intel Xeon).", "rev-vdW-DF2 relaxation in VASP, with the learned potential PET-MAD-S choosing the steps, 5 runs (16 to 40 atoms): 719 to 2,121 s each on 16 vCPUs (AMD EPYC, Intel Xeon).", "single points in VASP, in rev-vdW-DF2, optB88-vdW, BEEF-vdW, 2 runs (75 to 158 atoms): 1,964 to 5,670 s each on 32 vCPUs (AMD EPYC, Intel Xeon).", "single points in VASP, in r²SCAN+rVV10, 4 runs (16 to 158 atoms): 2,623 to 20,786 s each on 32 vCPUs (AMD EPYC, Intel Xeon).", "single points in VASP, in rev-vdW-DF2, with spin, 2 runs (75 to 158 atoms): 903 to 1,877 s each on 32 vCPUs (AMD EPYC, Intel Xeon).", "single points in VASP, in rev-vdW-DF2, optB88-vdW, BEEF-vdW, 2 runs (16 to 40 atoms): 2,083 to 6,000 s each on 16 vCPUs (AMD EPYC).", "search over packings with the learned potential PET-MAD-S and D3, 2 runs (158 atoms): 846 to 1,104 s each on 32 vCPUs (AMD EPYC)."]}